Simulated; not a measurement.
{"series": "Slip in B2 CuZn", "what_changes": "the fault or slip", "about": "These values are gathered from the members' own records, and the series may have further members that aren't given here. A pair of members is compared in the methods that have both. The methods disagree on it if two put it in opposite orders, each by more than any stated margin, and it's otherwise too close to tell if one is within that margin. Signs are counted likewise. A percentage is null where the mean size is within the margin. Agreement between methods doesn't show that they're right.", "quantities": [{"quantity": "the highest energy on the straight path, in mJ/m²", "methods_and_checks": ["r²SCAN relaxed a member in the DFT code, with plane waves and PAW, and any other functional is a single point on that structure, scaled to its own volume but for HSE06 and TASK. The energy of slip hasn't been checked against measurements."], "members": [{"member": "slip by 1/2[1 -1 1] on (1 1 0)", "r2SCAN": 462.0, "PBEsol": 440.0, "RPBE": 352.0, "LDA": 458.0}, {"member": "slip by 1/2[1 1 -1] on (1 1 2)", "r2SCAN": 478.0, "PBEsol": 460.0, "RPBE": 366.0, "LDA": 477.0}, {"member": "slip by [0 0 1] on (1 0 0)", "r2SCAN": 1130.0, "PBEsol": 1138.0, "RPBE": 860.0, "LDA": 1188.0}, {"member": "slip by [0 0 1] on (1 1 0)", "r2SCAN": 1022.0, "PBEsol": 1008.0, "RPBE": 793.0, "LDA": 1050.0}], "agreement": {"margin": 5.0, "all methods": {"on_each_member's_sign": {"agree": 4, "disagree": 0}, "on_each_pair's_order": {"agree": 6, "disagree": 0}}, "PBEsol against r2SCAN": {"on_each_member's_sign": {"agree": 4, "disagree": 0}, "on_each_pair's_order": {"agree": 6, "disagree": 0}, "mean_difference": -11.5, "mean_absolute_difference_as_percent_of_the_mean_size": 2.0, "mean_absolute_difference_in_changes_between_members_as_percent_of_their_mean_size": 3.7}, "RPBE against r2SCAN": {"on_each_member's_sign": {"agree": 4, "disagree": 0}, "on_each_pair's_order": {"agree": 6, "disagree": 0}, "mean_difference": -180.0, "mean_absolute_difference_as_percent_of_the_mean_size": 23.3, "mean_absolute_difference_in_changes_between_members_as_percent_of_their_mean_size": 23.4}, "LDA against r2SCAN": {"on_each_member's_sign": {"agree": 4, "disagree": 0}, "on_each_pair's_order": {"agree": 6, "disagree": 0}, "mean_difference": 20.2, "mean_absolute_difference_as_percent_of_the_mean_size": 2.9, "mean_absolute_difference_in_changes_between_members_as_percent_of_their_mean_size": 8.4}}}]}